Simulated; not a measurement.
{"series": "Reactions at a model of an amino group on oxide (silicon oxynitride, as Si(NH2)(OSiH3)3), at its H–NHSi(OSiH3)3: exchange", "what_changes": "the molecule", "about": "These values are gathered from the members' own records, and the series may have further members that aren't given here. A pair of members is compared in the methods that have both. The methods disagree on it if two put it in opposite orders, each by more than any stated margin, and it's otherwise too close to tell if one is within that margin. Signs are counted likewise. A percentage is null where the mean size is within the margin. Agreement between methods doesn't show that they're right.", "quantities": [{"quantity": "the reaction's enthalpy at 298 K, in kJ/mol", "methods_and_checks": ["Single points in def2-TZVPD in PySCF, on ωB97X-D3(BJ) structures (or in a few cases ωB97X-V's) that the learned potential OrbMol-v2 proposed, with harmonic thermal terms. Each is one reaction of free molecules in the gas, which was listed by rule, and the pair may react faster in another way. Against measurements on small molecules, ωB97M-V missed three of our five marks. Its reaction enthalpies are off by 7 kJ/mol on average (8%) in 27 cases with no transition metal, which passed, and by 20 (24%) in 14 with one, which missed. Its 16 rates of abstraction are off threefold on average, which passed. Its 12 other rates are off twentyfold, and their changes between like cases by 106%, which missed. The worst are its only two of transition metals: Ti(NMe2)4 with NH3 is ten million times too slow, for no known reason, and Fe(CO)4 with H2, which changes spin, 20,000 times too fast. Its 20 activation energies are off by 7 kJ/mol (42%), which missed. In that order CCSD(T), which lacks that Ti case, is off by 6%, 16%, elevenfold, eightfold and 21%. Four more cases have no calculated rate. Nearly all the rates are of silanes and germanes, and none is of Mo, W, Ru, Rh or Ir, nor of an exchange between centres, a silylation, an addition to an oxo or a transfer of O. The second reactant is a small molecule that stands for one site of a surface, and its other groups only cap the bonds that would go on into the solid. It's free in the gas, so it lacks the solid's stiffness, crowding and neighbouring sites, and a cap that bends round and binds can set a value or a trend. Each molecule is taken as a monomer, though some dimerise, as many of Al's do. No site's model was checked against a measurement on a surface. So a small difference between two sites may be chance."], "members": [{"member": "Al(CH3)3 + Si(NH2)(OSiH3)3 → Al(NHSi(OSiH3)3)(CH3)2 + CH4", "note": "In the product the new group has bent back and binds the metal again (Al–O 2.01 Å, order 0.41), which lowers its enthalpy and entropy. A surface may not allow that, unless it's by a neighbouring group of the site itself.", "ωB97M-V": -131.9, "PW6B95-D3(BJ)": -139.9, "PBE0-D3(BJ)": -130.9, "r²SCAN-D4": -134.5}, {"member": "Al(CH3CH(CH3)O)(CH3)2 + Si(NH2)(OSiH3)3 → Al(NHSi(OSiH3)3)(CH3)2 + CH3CH(CH3)OH", "note": "The pair has a bound form at -113 kJ/mol in ωB97M-V, far under both the free reactants and the products. Unless only a cap holds that, the molecule may stay on the site instead, or react in another way. In the product the new group has bent back and binds the metal again (Al–O 2.01 Å, order 0.41), which lowers its enthalpy and entropy. A surface may not allow that, unless it's by a neighbouring group of the site itself. Its own record has other doubts.", "ωB97M-V": 14.9, "PW6B95-D3(BJ)": 8.9, "PBE0-D3(BJ)": 10.0, "r²SCAN-D4": 16.1}, {"member": "Al(CH3CH(CH3)O)(CH3)2 + Si(NH2)(OSiH3)3 → Al(NHSi(OSiH3)3)(CH3CH(CH3)O)(CH3) + CH4", "note": "In the product the new group has bent back and binds the metal again (Al–O 2.00 Å, order 0.43), which lowers its enthalpy and entropy. A surface may not allow that, unless it's by a neighbouring group of the site itself. Its own record has other doubts.", "ωB97M-V": -134.8, "PW6B95-D3(BJ)": -145.5, "PBE0-D3(BJ)": -133.2, "r²SCAN-D4": -136.5}, {"member": "HfCl4 + Si(NH2)(OSiH3)3 → Hf(NHSi(OSiH3)3)Cl3 + HCl", "note": "The pair has a bound form at -127 kJ/mol in ωB97M-V, far under both the free reactants and the products. Unless only a cap holds that, the molecule may stay on the site instead, or react in another way. In the product the new group has bent back and binds the metal again (Hf–O 2.31 Å, order 0.30), which lowers its enthalpy and entropy. A surface may not allow that, unless it's by a neighbouring group of the site itself. Its own record has other doubts.", "ωB97M-V": 21.1, "PW6B95-D3(BJ)": 20.6, "PBE0-D3(BJ)": 27.6, "r²SCAN-D4": 34.8}, {"member": "HfCpCl3 + Si(NH2)(OSiH3)3 → Hf(NHSi(OSiH3)3)Cl3 + CpH (Cp is cyclopentadienyl, C5H5)", "note": "In the product the new group has bent back and binds the metal again (Hf–O 2.31 Å, order 0.30), which lowers its enthalpy and entropy. A surface may not allow that, unless it's by a neighbouring group of the site itself.", "ωB97M-V": 43.6, "PW6B95-D3(BJ)": 45.7, "PBE0-D3(BJ)": 47.3, "r²SCAN-D4": 44.9}, {"member": "HfCpCl3 + Si(NH2)(OSiH3)3 → Hf(NHSi(OSiH3)3)CpCl2 + HCl (Cp is cyclopentadienyl, C5H5)", "note": "In the product the new group has bent back and binds the metal again (Hf–O 2.36 Å, order 0.26), which lowers its enthalpy and entropy. A surface may not allow that, unless it's by a neighbouring group of the site itself.", "ωB97M-V": 42.8, "PW6B95-D3(BJ)": 38.5, "PBE0-D3(BJ)": 49.5, "r²SCAN-D4": 55.1}, {"member": "HfI4 + Si(NH2)(OSiH3)3 → Hf(NHSi(OSiH3)3)I3 + HI", "note": "The pair has a bound form at -128 kJ/mol in ωB97M-V, far under both the free reactants and the products. Unless only a cap holds that, the molecule may stay on the site instead, or react in another way. In the product the new group has bent back and binds the metal again (Hf–O 2.31 Å, order 0.30), which lowers its enthalpy and entropy. A surface may not allow that, unless it's by a neighbouring group of the site itself.", "ωB97M-V": -1.7, "PW6B95-D3(BJ)": 2.4, "PBE0-D3(BJ)": 11.5, "r²SCAN-D4": 18.8}, {"member": "MoCl5 + Si(NH2)(OSiH3)3 → Mo(NHSi(OSiH3)3)Cl4 + HCl", "ωB97M-V": -36.2, "PW6B95-D3(BJ)": -35.1, "PBE0-D3(BJ)": -31.7, "r²SCAN-D4": -23.9}, {"member": "MoF6 + Si(NH2)(OSiH3)3 → Mo(NHSi(OSiH3)3)F5 + HF", "ωB97M-V": 19.9, "PW6B95-D3(BJ)": 7.8, "PBE0-D3(BJ)": 15.0, "r²SCAN-D4": 31.2}, {"member": "MoH2Cp2 + Si(NH2)(OSiH3)3 → MoH(NHSi(OSiH3)3)Cp2 + H2 (Cp is cyclopentadienyl, C5H5)", "ωB97M-V": 21.1, "PW6B95-D3(BJ)": 12.6, "PBE0-D3(BJ)": 25.0, "r²SCAN-D4": 18.7}, {"member": "MoO2Br2 + Si(NH2)(OSiH3)3 → MoO2(NHSi(OSiH3)3)Br + HBr", "ωB97M-V": 23.7, "PW6B95-D3(BJ)": 22.5, "PBE0-D3(BJ)": 28.3, "r²SCAN-D4": 32.3}, {"member": "MoOCl4 + Si(NH2)(OSiH3)3 → MoO(NHSi(OSiH3)3)Cl3 + HCl", "note": "In the product the new group has bent back and binds the metal again (Mo–O 2.48 Å, order 0.16), which lowers its enthalpy and entropy. A surface may not allow that, unless it's by a neighbouring group of the site itself.", "ωB97M-V": -29.6, "PW6B95-D3(BJ)": -28.2, "PBE0-D3(BJ)": -18.2, "r²SCAN-D4": -5.7}, {"member": "MoOF4 + Si(NH2)(OSiH3)3 → MoO(NHSi(OSiH3)3)F3 + HF", "note": "In the product the new group has bent back and binds the metal again (Mo–O 2.44 Å, order 0.18), which lowers its enthalpy and entropy. A surface may not allow that, unless it's by a neighbouring group of the site itself.", "ωB97M-V": 13.0, "PW6B95-D3(BJ)": 1.6, "PBE0-D3(BJ)": 9.9, "r²SCAN-D4": 24.0}, {"member": "Ru(C2H5)Cp(CO)2 + Si(NH2)(OSiH3)3 → Ru(NHSi(OSiH3)3)Cp(CO)2 + C2H6 (Cp is cyclopentadienyl, C5H5)", "ωB97M-V": -12.1, "PW6B95-D3(BJ)": -12.3, "PBE0-D3(BJ)": -4.2, "r²SCAN-D4": -2.0}, {"member": "Si(CH3)2(N(CH3)2)2 + Si(NH2)(OSiH3)3 → Si(CH3)2(N(CH3)2)(NHSi(OSiH3)3) + HN(CH3)2", "ωB97M-V": -29.2, "PW6B95-D3(BJ)": -34.0, "PBE0-D3(BJ)": -28.6, "r²SCAN-D4": -27.4}, {"member": "Si(CH3)3(N(CH3)2) + Si(NH2)(OSiH3)3 → Si(CH3)3(NHSi(OSiH3)3) + HN(CH3)2", "ωB97M-V": -21.0, "PW6B95-D3(BJ)": -24.6, "PBE0-D3(BJ)": -23.6, "r²SCAN-D4": -21.2}, {"member": "Si(CH3)3(NHSi(CH3)3) + Si(NH2)(OSiH3)3 → Si(CH3)3(NHSi(OSiH3)3) + Si(CH3)3(NH2)", "ωB97M-V": -6.0, "PW6B95-D3(BJ)": -6.6, "PBE0-D3(BJ)": -7.1, "r²SCAN-D4": -6.2}, {"member": "Si(CH3)3(OCH3) + Si(NH2)(OSiH3)3 → Si(CH3)3(NHSi(OSiH3)3) + CH3OH", "ωB97M-V": 29.0, "PW6B95-D3(BJ)": 26.5, "PBE0-D3(BJ)": 23.5, "r²SCAN-D4": 31.6}, {"member": "SiCl(CH3)3 + Si(NH2)(OSiH3)3 → Si(CH3)3(NHSi(OSiH3)3) + HCl", "ωB97M-V": 34.1, "PW6B95-D3(BJ)": 34.3, "PBE0-D3(BJ)": 35.4, "r²SCAN-D4": 37.8}, {"member": "SiCl3(CH2CH2CH3) + Si(NH2)(OSiH3)3 → Si(OSiH3)3(NHSiCl2(CH2CH2CH3)) + HCl", "ωB97M-V": 3.0, "PW6B95-D3(BJ)": 1.2, "PBE0-D3(BJ)": 5.1, "r²SCAN-D4": 8.8}, {"member": "WCl5 + Si(NH2)(OSiH3)3 → W(NHSi(OSiH3)3)Cl4 + HCl", "note": "Its own record has doubts.", "ωB97M-V": -33.3, "PW6B95-D3(BJ)": -33.2, "PBE0-D3(BJ)": -29.2, "r²SCAN-D4": -22.4}, {"member": "WF6 + Si(NH2)(OSiH3)3 → W(NHSi(OSiH3)3)F5 + HF", "ωB97M-V": 40.0, "PW6B95-D3(BJ)": 28.1, "PBE0-D3(BJ)": 35.0, "r²SCAN-D4": 48.7}], "agreement": {"margin": 4.0, "all methods": {"on_each_member's_sign": {"agree": 18, "disagree": 0, "too_close_to_tell": 4}, "on_each_pair's_order": {"agree": 193, "disagree": 11, "too_close_to_tell": 27}}, "PW6B95-D3(BJ) against ωB97M-V": {"on_each_member's_sign": {"agree": 19, "disagree": 0, "too_close_to_tell": 3}, "on_each_pair's_order": {"agree": 206, "disagree": 1, "too_close_to_tell": 24}, "mean_difference": -3.6, "mean_absolute_difference_as_percent_of_the_mean_size": 13.1, "mean_absolute_difference_in_changes_between_members_as_percent_of_their_mean_size": 11.4}, "PBE0-D3(BJ) against ωB97M-V": {"on_each_member's_sign": {"agree": 20, "disagree": 0, "too_close_to_tell": 2}, "on_each_pair's_order": {"agree": 205, "disagree": 4, "too_close_to_tell": 22}, "mean_difference": 2.09, "mean_absolute_difference_as_percent_of_the_mean_size": 13.5, "mean_absolute_difference_in_changes_between_members_as_percent_of_their_mean_size": 12.1}, "r²SCAN-D4 against ωB97M-V": {"on_each_member's_sign": {"agree": 19, "disagree": 0, "too_close_to_tell": 3}, "on_each_pair's_order": {"agree": 200, "disagree": 5, "too_close_to_tell": 26}, "mean_difference": 6.94, "mean_absolute_difference_as_percent_of_the_mean_size": 22.5, "mean_absolute_difference_in_changes_between_members_as_percent_of_their_mean_size": 16.7}}}, {"quantity": "the enthalpy of the fastest path's highest saddle over the free reactants at 298 K, in kJ/mol", "methods_and_checks": ["Single points in def2-TZVPD in PySCF, on ωB97X-D3(BJ) structures (or in a few cases ωB97X-V's) that the learned potential OrbMol-v2 proposed, with harmonic thermal terms. Each is one reaction of free molecules in the gas, which was listed by rule, and the pair may react faster in another way. Against measurements on small molecules, ωB97M-V missed three of our five marks. Its reaction enthalpies are off by 7 kJ/mol on average (8%) in 27 cases with no transition metal, which passed, and by 20 (24%) in 14 with one, which missed. Its 16 rates of abstraction are off threefold on average, which passed. Its 12 other rates are off twentyfold, and their changes between like cases by 106%, which missed. The worst are its only two of transition metals: Ti(NMe2)4 with NH3 is ten million times too slow, for no known reason, and Fe(CO)4 with H2, which changes spin, 20,000 times too fast. Its 20 activation energies are off by 7 kJ/mol (42%), which missed. In that order CCSD(T), which lacks that Ti case, is off by 6%, 16%, elevenfold, eightfold and 21%. Four more cases have no calculated rate. Nearly all the rates are of silanes and germanes, and none is of Mo, W, Ru, Rh or Ir, nor of an exchange between centres, a silylation, an addition to an oxo or a transfer of O. The second reactant is a small molecule that stands for one site of a surface, and its other groups only cap the bonds that would go on into the solid. It's free in the gas, so it lacks the solid's stiffness, crowding and neighbouring sites, and a cap that bends round and binds can set a value or a trend. Each molecule is taken as a monomer, though some dimerise, as many of Al's do. No site's model was checked against a measurement on a surface. So a small difference between two sites may be chance."], "members": [{"member": "Al(CH3)3 + Si(NH2)(OSiH3)3 → Al(NHSi(OSiH3)3)(CH3)2 + CH4", "ωB97M-V": 5.6, "PW6B95-D3(BJ)": -1.5, "PBE0-D3(BJ)": -9.3, "r²SCAN-D4": -14.1}, {"member": "Al(CH3CH(CH3)O)(CH3)2 + Si(NH2)(OSiH3)3 → Al(NHSi(OSiH3)3)(CH3)2 + CH3CH(CH3)OH", "note": "Its path has no saddle, so no barrier was found beyond the reaction's own enthalpy. Its own record has doubts."}, {"member": "Al(CH3CH(CH3)O)(CH3)2 + Si(NH2)(OSiH3)3 → Al(NHSi(OSiH3)3)(CH3CH(CH3)O)(CH3) + CH4", "note": "Its own record has doubts.", "ωB97M-V": -6.2, "PW6B95-D3(BJ)": -14.4, "PBE0-D3(BJ)": -17.2, "r²SCAN-D4": -22.7}, {"member": "HfCpCl3 + Si(NH2)(OSiH3)3 → Hf(NHSi(OSiH3)3)Cl3 + CpH (Cp is cyclopentadienyl, C5H5)", "note": "The highest saddle is also held by another of the model's groups (Hf–O 2.34 Å, order 0.29). Unless that is a neighbouring group of the site itself, a surface may not offer it, so the saddle may lie too low.", "ωB97M-V": 77.4, "PW6B95-D3(BJ)": 73.2, "PBE0-D3(BJ)": 69.7, "r²SCAN-D4": 66.3}, {"member": "HfCpCl3 + Si(NH2)(OSiH3)3 → Hf(NHSi(OSiH3)3)CpCl2 + HCl (Cp is cyclopentadienyl, C5H5)", "note": "The highest saddle is also held by another of the model's groups (Hf–O 2.32 Å, order 0.30). Unless that is a neighbouring group of the site itself, a surface may not offer it, so the saddle may lie too low.", "ωB97M-V": 25.9, "PW6B95-D3(BJ)": 18.5, "PBE0-D3(BJ)": 27.3, "r²SCAN-D4": 33.1}, {"member": "HfI4 + Si(NH2)(OSiH3)3 → Hf(NHSi(OSiH3)3)I3 + HI", "note": "The highest saddle is also held by another of the model's groups (Hf–O 2.28 Å, order 0.35). Unless that is a neighbouring group of the site itself, a surface may not offer it, so the saddle may lie too low.", "ωB97M-V": 8.7, "PW6B95-D3(BJ)": -0.5, "PBE0-D3(BJ)": 12.1, "r²SCAN-D4": 27.2}, {"member": "MoCl5 + Si(NH2)(OSiH3)3 → Mo(NHSi(OSiH3)3)Cl4 + HCl", "ωB97M-V": 5.4, "PW6B95-D3(BJ)": 0.1, "PBE0-D3(BJ)": -2.1, "r²SCAN-D4": 2.5}, {"member": "MoF6 + Si(NH2)(OSiH3)3 → Mo(NHSi(OSiH3)3)F5 + HF", "ωB97M-V": 61.6, "PW6B95-D3(BJ)": 56.9, "PBE0-D3(BJ)": 61.2, "r²SCAN-D4": 59.2}, {"member": "MoH2Cp2 + Si(NH2)(OSiH3)3 → MoH(NHSi(OSiH3)3)Cp2 + H2 (Cp is cyclopentadienyl, C5H5)", "ωB97M-V": 230.7, "PW6B95-D3(BJ)": 222.7, "PBE0-D3(BJ)": 216.6, "r²SCAN-D4": 208.8}, {"member": "MoO2Br2 + Si(NH2)(OSiH3)3 → MoO2(NHSi(OSiH3)3)Br + HBr", "note": "The highest saddle is also held by another of the model's groups (Mo–O 2.36 Å, order 0.20). Unless that is a neighbouring group of the site itself, a surface may not offer it, so the saddle may lie too low.", "ωB97M-V": 36.0, "PW6B95-D3(BJ)": 30.7, "PBE0-D3(BJ)": 31.4, "r²SCAN-D4": 37.7}, {"member": "MoOCl4 + Si(NH2)(OSiH3)3 → MoO(NHSi(OSiH3)3)Cl3 + HCl", "ωB97M-V": 15.7, "PW6B95-D3(BJ)": 12.8, "PBE0-D3(BJ)": 9.9, "r²SCAN-D4": 14.8}, {"member": "MoOF4 + Si(NH2)(OSiH3)3 → MoO(NHSi(OSiH3)3)F3 + HF", "ωB97M-V": 19.4, "PW6B95-D3(BJ)": 17.2, "PBE0-D3(BJ)": 16.4, "r²SCAN-D4": 18.2}, {"member": "Ru(C2H5)Cp(CO)2 + Si(NH2)(OSiH3)3 → Ru(NHSi(OSiH3)3)Cp(CO)2 + C2H6 (Cp is cyclopentadienyl, C5H5)", "ωB97M-V": 195.2, "PW6B95-D3(BJ)": 196.6, "PBE0-D3(BJ)": 195.2, "r²SCAN-D4": 196.6}, {"member": "Si(CH3)2(N(CH3)2)2 + Si(NH2)(OSiH3)3 → Si(CH3)2(N(CH3)2)(NHSi(OSiH3)3) + HN(CH3)2", "ωB97M-V": 99.3, "PW6B95-D3(BJ)": 100.3, "PBE0-D3(BJ)": 97.9, "r²SCAN-D4": 99.3}, {"member": "Si(CH3)3(N(CH3)2) + Si(NH2)(OSiH3)3 → Si(CH3)3(NHSi(OSiH3)3) + HN(CH3)2", "ωB97M-V": 97.1, "PW6B95-D3(BJ)": 99.1, "PBE0-D3(BJ)": 92.9, "r²SCAN-D4": 94.7}, {"member": "Si(CH3)3(NHSi(CH3)3) + Si(NH2)(OSiH3)3 → Si(CH3)3(NHSi(OSiH3)3) + Si(CH3)3(NH2)", "ωB97M-V": 127.4, "PW6B95-D3(BJ)": 125.8, "PBE0-D3(BJ)": 120.1, "r²SCAN-D4": 124.9}, {"member": "Si(CH3)3(OCH3) + Si(NH2)(OSiH3)3 → Si(CH3)3(NHSi(OSiH3)3) + CH3OH", "note": "The highest saddle is also held by another of the model's groups (O–Si 2.03 Å, order 0.47). Unless that is a neighbouring group of the site itself, a surface may not offer it, so the saddle may lie too low.", "ωB97M-V": 130.6, "PW6B95-D3(BJ)": 126.3, "PBE0-D3(BJ)": 128.7, "r²SCAN-D4": 133.5}, {"member": "SiCl(CH3)3 + Si(NH2)(OSiH3)3 → Si(CH3)3(NHSi(OSiH3)3) + HCl", "ωB97M-V": 72.8, "PW6B95-D3(BJ)": 67.3, "PBE0-D3(BJ)": 73.2, "r²SCAN-D4": 78.4}, {"member": "SiCl3(CH2CH2CH3) + Si(NH2)(OSiH3)3 → Si(OSiH3)3(NHSiCl2(CH2CH2CH3)) + HCl", "ωB97M-V": 40.6, "PW6B95-D3(BJ)": 35.6, "PBE0-D3(BJ)": 41.7, "r²SCAN-D4": 49.2}, {"member": "WCl5 + Si(NH2)(OSiH3)3 → W(NHSi(OSiH3)3)Cl4 + HCl", "note": "Its own record has doubts.", "ωB97M-V": -1.8, "PW6B95-D3(BJ)": -6.0, "PBE0-D3(BJ)": -7.5, "r²SCAN-D4": -2.2}, {"member": "WF6 + Si(NH2)(OSiH3)3 → W(NHSi(OSiH3)3)F5 + HF", "ωB97M-V": 87.1, "PW6B95-D3(BJ)": 83.1, "PBE0-D3(BJ)": 85.7, "r²SCAN-D4": 83.4}], "agreement": {"margin": 4.0, "all methods": {"on_each_member's_sign": {"agree": 16, "disagree": 1, "too_close_to_tell": 3}, "on_each_pair's_order": {"agree": 179, "disagree": 4, "too_close_to_tell": 7}}, "PW6B95-D3(BJ) against ωB97M-V": {"on_each_member's_sign": {"agree": 16, "disagree": 0, "too_close_to_tell": 4}, "on_each_pair's_order": {"agree": 183, "disagree": 0, "too_close_to_tell": 7}, "mean_difference": -4.24, "mean_absolute_difference_as_percent_of_the_mean_size": 7.0, "mean_absolute_difference_in_changes_between_members_as_percent_of_their_mean_size": 4.9}, "PBE0-D3(BJ) against ωB97M-V": {"on_each_member's_sign": {"agree": 17, "disagree": 1, "too_close_to_tell": 2}, "on_each_pair's_order": {"agree": 181, "disagree": 0, "too_close_to_tell": 9}, "mean_difference": -4.23, "mean_absolute_difference_as_percent_of_the_mean_size": 7.2, "mean_absolute_difference_in_changes_between_members_as_percent_of_their_mean_size": 7.9}, "r²SCAN-D4 against ωB97M-V": {"on_each_member's_sign": {"agree": 17, "disagree": 1, "too_close_to_tell": 2}, "on_each_pair's_order": {"agree": 180, "disagree": 4, "too_close_to_tell": 6}, "mean_difference": -1.98, "mean_absolute_difference_as_percent_of_the_mean_size": 9.8, "mean_absolute_difference_in_changes_between_members_as_percent_of_their_mean_size": 14.2}}}]}